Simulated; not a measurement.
{"property": "nucleation of a metal on a surface: a small cluster, flat against heaped", "metal": "Bi", "atoms": 5, "substrate": "Ta(110)", "series": ["Bi clusters on Ta(110), by the number of atoms", "Clusters of 5 atoms on Ta(110), by the metal", "Clusters of 5 Bi atoms, by the substrate"], "slab": "The slab was cut from the bulk crystal, and its lowest 48 atoms are held. Its cell has 96 atoms.", "method": "Plane-wave PAW DFT, with a dipole correction, a 3×3 k-mesh and 0.15 eV of Gaussian smearing, from which the energies are extrapolated to none. r²SCAN+rVV10 (cutoff 450 eV) chose the structures. RPBE (420 eV) and PBEsol (420 eV) relaxed those again wherever they give a value, with no wider search. Each of these has its own lattice constant. In the DFT code each final energy had a search for lower electronic states with collinear spins, which doesn't try every magnetic order. There is no spin–orbit, zero-point or thermal term, and no vibrations were calculated. The free atom is in each method's lowest state, which needn't be the real atom's.", "search": "The learned potentials PET-MAD-S v1.6.0 and PET-OMat-S v1.0.0 (with D3) relaxed 220 random, grown and altered starts, and any that split or came within 4.3 Å of its periodic image was dropped. r²SCAN+rVV10 at 450 eV on a 2×2 k-mesh shifted off Γ began to relax 13 of their low structures, and went on with 6, of which 2 had the full settings. A potential also chose some of the relaxations' steps, but every structure here ends on DFT's own forces (at most 0.06 eV/Å, or 0.08 in the other relaxed methods).", "definitions": "A cluster is heaped if an atom sits on top of others, or stands over 1.2 Å above one and clearly further from the slab, so an upright one counts. Any other is called flat, and can be tilted, puckered or even three-dimensional. Either may be a saddle. One under which a bond of the slab has parted counts apart, as reacted. Reactions, alloying and defects weren't searched for. But for their difference, the energies are of the lower of flat and heaped, and a positive binding is a gain.", "known_errors": "This method missed our own marks against measurements. In r²SCAN+rVV10, dimers' binding on metals had a median error of 47% (0.09 eV; always guessing the measured median gives 34%), too strong in 6 of 14, with the right sign in 10 of 11 changes over 0.1 eV. Lone atoms' binding, nearly all on metals, had a median error of 26% (0.53 eV; always guessing the measured median gives 15%), too strong in 21 of 26, with the right sign in 48 of 62 changes over 0.1 eV. Whether the flat cluster of six is the lower gave the observed wetting in 50 of 59 pairs, and wrongly said 'wets' in 9 and 'does not wet' in 0, while guessing that metals alone are wetted gets 50. No nitride, silica or passivated face was among these. A search of twice the effort from another seed, on 25 random pairs of this sort, ended over 0.1 eV lower for 8 of 129 structures and as much higher for 1 (by at most 1.2 eV, or 11% of that one's binding against free atoms). It found 6 forms that the first hadn't, and missed 3. With a denser mesh (and a metal one layer thicker) or a wider sheet, the binding per atom of 12 clusters of four against free atoms moved by at most 0.09 eV (2%). Heaped less flat moved by at most 0.11 eV (10% of its mean size), but for one case whose new search missed the lowest heap, by 2.0 eV.", "doubts": ["Some of these results are doubtful; see the notes after them."], "energies_eV": {"heaped less flat, for the whole cluster (positive if flat is lower)": {"r²SCAN+rVV10": 5.32, "RPBE": 4.52, "PBEsol": 4.99}, "binding per atom, against lone adatoms": {"r²SCAN+rVV10": 0.04, "RPBE": 0.01, "PBEsol": 0.07}, "binding of the last atom, against a lone adatom": {"r²SCAN+rVV10": -0.03, "RPBE": -0.08, "PBEsol": -0.01}, "binding per atom, against free atoms": {"r²SCAN+rVV10": 4.28, "RPBE": 3.62, "PBEsol": 4.48}, "binding against two clusters, of 3 and 2 atoms": {"r²SCAN+rVV10": -0.02, "RPBE": -0.08, "PBEsol": -0.03}}, "agreement_on_the_sign": {"heaped less flat, for the whole cluster (positive if flat is lower)": "all 3 methods agree", "binding per atom, against lone adatoms": "too close to tell, as a value is within 0.04 eV of zero"}, "structures_in_r²SCAN+rVV10": {"surface_cell_ang": [[11.41, -8.07], [7.61, 10.76]], "flat": {"shape": "planar", "raised_atoms": 0, "distances_between_neighbours_ang": [3.2, 3.2, 3.24, 3.24], "each_atom's_nearest_in_the_slab_ang": ["Ta 2.86, Ta 3.09", "Ta 2.87, Ta 2.96, Ta 3.15", "Ta 2.84, Ta 3.12, Ta 3.21", "Ta 2.93, Ta 2.94, Ta 3.27, Ta 3.27", "Ta 2.86, Ta 2.97, Ta 3.07"], "heights_over_the_clean_slab's_highest_atom_but_H_ang": [2.46, 2.37, 2.44, 2.43, 2.34], "largest_move_of_a_slab_atom_but_H_ang": 0.15, "bader_charge_e": -1.93, "atoms'_Hirshfeld_moments_muB": [0.0, 0.0, 0.0, 0.0, 0.0], "moment_of_the_cell_muB": 0.0, "work_function_eV": 4.66, "binding_within_the_cluster_lifted_off_and_frozen_eV": 5.03, "binding_of_that_frozen_cluster_to_the_slab_eV": 16.38, "distance_to_its_periodic_image_ang": 5.6, "atoms_from_its_middle_ang": ["Bi -1.54 1.88 0.05", "Bi -4.76 1.58 -0.04", "Bi -1.12 -1.30 0.03", "Bi 2.11 -1.07 0.02", "Bi 5.31 -1.08 -0.07"], "nearest_slab_atoms_ang": ["Ta -1.78 -2.52 -2.44", "Ta -0.68 3.05 -2.42", "Ta 6.00 0.40 -2.42", "Ta -5.59 0.18 -2.41", "Ta 3.13 0.34 -2.33", "Ta 1.07 -2.49 -2.32", "Ta -3.53 3.02 -2.31", "Ta 3.93 -2.48 -2.30", "Ta 6.84 -2.40 -2.38", "Ta -2.71 0.23 -2.29", "Ta 0.23 0.31 -2.27", "Ta -6.40 2.94 -2.35"]}, "heaped": {"shape": "three-dimensional", "raised_atoms": 2, "distances_between_neighbours_ang": [2.82, 2.96, 3.1, 3.2, 3.56], "each_atom's_nearest_in_the_slab_ang": ["Ta 2.84, Ta 2.84, Ta 3.10, Ta 3.26", "Ta 4.54", "Ta 2.84, Ta 2.95, Ta 3.15", "Ta 2.82, Ta 2.98, Ta 3.10", "Ta 5.05"], "heights_over_the_clean_slab's_highest_atom_but_H_ang": [2.19, 4.62, 2.34, 2.31, 4.87], "largest_move_of_a_slab_atom_but_H_ang": 0.19, "bader_charge_e": -1.4, "atoms'_Hirshfeld_moments_muB": [0.0, 0.0, 0.0, 0.0, 0.0], "moment_of_the_cell_muB": 0.0, "work_function_eV": 4.5, "binding_within_the_cluster_lifted_off_and_frozen_eV": 6.26, "binding_of_that_frozen_cluster_to_the_slab_eV": 9.82, "distance_to_its_periodic_image_ang": 8.3, "atoms_from_its_middle_ang": ["Bi -0.22 3.18 -1.07", "Bi 0.04 -0.88 1.35", "Bi 1.93 -2.11 -0.93", "Bi -1.63 -2.12 -0.95", "Bi -0.11 1.92 1.60"], "nearest_slab_atoms_ang": ["Ta -2.26 -3.59 -3.28", "Ta 0.73 4.77 -3.22", "Ta 2.66 -0.64 -3.25", "Ta -1.39 1.83 -3.28", "Ta 0.58 -3.49 -3.17", "Ta -0.20 -0.74 -3.18", "Ta 1.65 1.96 -3.23", "Ta -3.18 -0.68 -3.23", "Ta 3.54 -3.49 -3.24", "Ta -2.19 4.64 -3.22"]}}, "lone_adatom": {"binding_against_the_free_atom_eV": {"r²SCAN+rVV10": 4.24, "RPBE": 3.61, "PBEsol": 4.42}, "in_r²SCAN+rVV10": {"each_atom's_nearest_in_the_slab_ang": ["Ta 2.86, Ta 2.86, Ta 3.20, Ta 3.24"], "heights_over_the_clean_slab's_highest_atom_but_H_ang": [2.27], "largest_move_of_a_slab_atom_but_H_ang": 0.12, "bader_charge_e": -0.52, "atoms'_Hirshfeld_moments_muB": [0.0], "moment_of_the_cell_muB": 0.0, "work_function_eV": 4.94}}, "free_atom's_unpaired_electrons": {"r²SCAN+rVV10": 3.0, "RPBE": 3.0, "PBEsol": 3.0}, "clean_slab_in_r²SCAN+rVV10": {"work_function_eV": 4.99}, "other_runs": "Those of the lone adatom, the clean slab and the other references are in this pair's record of two atoms, and each smaller cluster's in its own.", "notes_on_the_results": {"doubts": ["With 5 Bi a learned potential gave a lower structure that came too near its periodic image, such as an endless chain, so a larger cell may hold a lower and longer shape."]}, "run_times": ["search for a cluster's structures on the learned potential PET-MAD-S v1.6.0 (101 atoms): 486 s on 8 vCPUs (AMD EPYC).", "search for a cluster's structures on the learned potential PET-OMat-S v1.0.0 (101 atoms): 327 s on 8 vCPUs (AMD EPYC).", "r²SCAN+rVV10 points of a first look at a cluster (first steps chosen on PET-MAD-S v1.6.0, corrected to them), in the DFT code, 7 runs (101 atoms): 473 to 1,295 s each on 8 vCPUs (AMD EPYC, Intel Xeon).", "r²SCAN+rVV10 points of a first look at a cluster (first steps chosen on PET-OMat-S v1.0.0, corrected to them), in the DFT code, 6 runs (101 atoms): 353 to 775 s each on 8 vCPUs (AMD EPYC, Intel Xeon).", "r²SCAN+rVV10 points that relax a cluster (first steps chosen on PET-MAD-S v1.6.0, corrected to them), in the DFT code, 3 runs (101 atoms): 287 to 3,341 s each on 8 vCPUs (Intel Xeon).", "r²SCAN+rVV10 points that relax a cluster, with the search for lower states (first steps chosen on PET-OMat-S v1.0.0, corrected to them), in the DFT code (101 atoms): 2,784 s on 32 vCPUs (Intel Xeon).", "r²SCAN+rVV10 points that relax a cluster, with the search for lower states (first steps chosen on PET-MAD-S v1.6.0, corrected to them), in the DFT code (101 atoms): 2,540 s on 32 vCPUs (Intel Xeon).", "RPBE points that relax a cluster, with the search for lower states (first steps chosen on PET-OMat-S v1.0.0, corrected to them), in the DFT code (101 atoms): 1,884 s on 32 vCPUs (Intel Xeon).", "PBEsol points that relax a cluster, with the search for lower states (first steps chosen on PET-OMat-S v1.0.0, corrected to them), in the DFT code (101 atoms): 652 s on 32 vCPUs (Intel Xeon).", "r²SCAN+rVV10 single points of a cluster lifted off its slab, with the search for lower states, in the DFT code, 2 runs (5 atoms): 202 to 241 s each on 8 vCPUs (AMD EPYC, AMD EPYC 9755).", "RPBE points that relax a cluster, with the search for lower states (first steps chosen on PET-MAD-S v1.6.0, corrected to them), in the DFT code (101 atoms): 2,261 s on 32 vCPUs (Intel Xeon).", "PBEsol points that relax a cluster, with the search for lower states (first steps chosen on PET-MAD-S v1.6.0, corrected to them), in the DFT code (101 atoms): 623 s on 32 vCPUs (Intel Xeon)."]}